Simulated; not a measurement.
{"formula": "Sr2Pt3Al9", "space_group": "Cmcm", "property": "plasma frequency and Fermi velocity", "method": {"name": "r²SCAN", "program": "The DFT code and BoltzTraP2 26.3.1", "known_error": "In our tests on 28 metals, its plasma frequencies missed the measured ones by 13% in the median and were mostly too high, most of all in the magnets Fe and FeSn, at 1.7 and 2.6 times the measured."}, "notes": ["BoltzTraP2 interpolated the bands from 1341 irreducible k-points. The sums over the Fermi surface are at 300 K, without spin–orbit coupling. The plasma frequency is Drude's, unscreened. All electrons are taken to have one mean free path λ, which isn't calculated. Correlations that make electrons heavier are left out."], "structure": {"cell": {"a": 13.245, "b": 7.725, "c": 9.669}, "sites": [["Sr", "8g", 0.163, 0.1669, 0.25], ["Pt", "4a", 0, 0, 0], ["Pt", "8e", 0.3297, 0, 0], ["Al", "4c", 0, 0.8654, 0.25], ["Al", "8f", 0, 0.3353, 0.0491], ["Al", "8g", 0.1006, 0.5588, 0.25], ["Al", "16h", 0.1655, 0.1693, 0.5729]], "relaxed_in": "r²SCAN", "starting_structure": "a guess, made by putting other elements into another crystal's structure, and relaxing or resizing it with learned potentials"}, "values": {"plasma_frequency_eV": 3.02, "rms_fermi_velocity_1e5_m_per_s": 6.18, "resistivity_times_mean_free_path_1e-16_ohm_m2": 35.2, "lowest_plasma_frequency_eV": 2.03, "highest_plasma_frequency_eV": 3.48, "resistivity_times_mean_free_path_along_best_axis_1e-16_ohm_m2": 27.0, "resistivity_times_mean_free_path_along_worst_axis_1e-16_ohm_m2": 72.4}, "ground_state": {"method": "r²SCAN", "program": "dft", "energy_above_hull_meV_per_atom": 9, "magnetic_order": "none"}, "notes_on_the_results": {"notes": ["The plasma frequency is 3.48 eV along a, 3.35 along b and 2.03 along c, with a root mean square of 3.02. On their own k-mesh, these sums have 0.16 states per eV and atom at the Fermi level.", "The resistivity times λ is 27.0 × 10⁻¹⁶ Ω m² along a, 29.0 along b and 72.4 along c, with a harmonic mean of 35.2."]}, "run_times": {"this_property": ["r²SCAN single point with band energies, 10 runs (28 atoms, 96 k-points): from 18 s (bands at 197 k-points) to 80 s (bands at 670 k-points) on 16 vCPUs, summing to 8.6 min.", "BoltzTraP2, band interpolation and Boltzmann transport, 5 runs (28 atoms, 6 bands): from 3 s (34 irreducible k-points) to 10 s (1,341 irreducible k-points) on 4 vCPUs (AMD EPYC), summing to 24 s.", "Together these used 2.3 vCPU-hours."]}}